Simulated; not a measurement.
{"subject": "Segregation of C to the Σ9 (114)[1-10] symmetric tilt boundary of Ir (fcc)", "series": ["Guests at the Σ9 (114)[1-10] symmetric tilt boundary of Ir (fcc), in which the guest changes", "C at the grain boundaries of Ir (fcc), in which the boundary changes", "C at the Σ9 (114)[1-10] symmetric tilt boundary of fcc metals, in which the host changes"], "method": "Plane-wave PAW r²SCAN, at a cutoff of 570 eV, with no spin–orbit coupling, zero-point energy or entropy. The periodic cell has 200 sites and one guest for every 1.25 nm² of the boundary, 10.9 Å from its images. Its size is fixed, and its second boundary, whose atoms are held, is 11.6 Å away. The learned potential PET-MAD proposed forms at the boundary from 80 starts. r²SCAN relaxed 7 of those forms, mostly the likeliest to be lowest. The perfect crystal, in a cell of 108 sites, was searched likewise. The starts had the guest both on sites and in holes, and an atom that it replaces goes to the perfect crystal. A guest beside a vacancy wasn't tried, and a large one may lie lower there. Relaxations ran to 0.015 eV/Å, looser than the program's default, on 4 k-points with a Gaussian smearing of 0.25 eV. Each energy is a single point on 21 k-points, at a smearing of 0.15 eV, with a search for lower electronic states, extrapolated to no smearing. In those the program solves a few k-points and interpolates to the rest, which isn't its default, and the search's trials take a coarser mesh. The other cells' meshes are about as dense. The other methods are such single points on r²SCAN's lowest structures, scaled to their own volume of Ir: PBEsol (390 eV, lengths × 0.9959) and RPBE (390 eV, lengths × 1.011). Neighbours are an element's atoms up to 1.25 times as far as its nearest. A segregation energy is a form's energy less that of the guest's lowest form in the perfect crystal, so a negative one means that the boundary binds it. Whether the guest would dissolve or precipitate isn't tested.", "known_errors": "In our tests on 14 cases in metals, twice the area moved the lowest segregation energy by 0.04 eV on average (6% of the mean size, and at most 0.20 eV), and the change in the work of separation by 0.05 eV on average (5% of the mean size, and at most 0.39 eV). Harder searches on other potentials found a form over 0.05 eV lower, in the bulk or at the boundary, in none of 40 random cases, and on the faces in 1 of 40.", "lab_check": "This sort missed its lab check, of segregation energies in metals. Differences between guests' enthalpies in one metal were off by 0.43 eV, or 139% of their measured size. The median of three of our higher-energy boundaries stood for a polycrystal. Ours is the lowest site's energy at 0 K, while a measurement is made hot, and averages over many sites.", "clean_boundary": {"method": "r²SCAN", "crystal": "fcc", "sigma": 9, "disorientation_deg": 38.94, "energy_J_m2": 1.63, "excess_volume_A": 0.31, "work_of_separation_J_m2": 4.76, "roomiest_hole_radius_A": 2.07, "roomiest_hole_radius_in_the_bulk_A": 1.92, "repeat_in_coincidence_cells": 1, "found_by": "A search of 18,417 trials on interatomic potentials, ranked by the learned PET-MAD, varied the grains' slide, the boundary's number of atoms and its repeat, at the crystal's composition. r²SCAN relaxed the lowest candidates, and this is the lowest of those that ended soundly, or the simplest that ties with it. Another form lies within 3% of its energy."}, "doubts": ["Some of these results are doubtful; see the notes after them."], "in_the_perfect_crystal": [{"form": "interstitial", "r²SCAN": {"nearest_site_of_the_clean_cell_A": 1.92, "guest_to_neighbours_A": {"Ir": [2.03, 2.03, 2.03, 2.03, 2.03, 2.03]}, "guest_Voronoi_volume_A3": 8.4, "largest_move_of_the_host_A": 0.11, "guest_Bader_charge_e": -0.67}}, {"form": "off its site, with one Ir site left empty 1.9 Å away", "r²SCAN": {"site_without_the_guest": {"neighbours": "12 Ir at a mean 2.72 Å", "Voronoi_volume_A3": 14.2}, "guest_off_that_site_A": 1.86, "guest_to_neighbours_A": {"Ir": [1.99, 1.99, 1.99, 1.99, 2.05]}, "guest_Voronoi_volume_A3": 11.3, "largest_move_of_the_host_A": 0.08, "guest_Bader_charge_e": -0.59, "above_the_lowest_eV": 0.56}}], "at_the_boundary": [{"form": "interstitial, on the plane", "such_places_per_nm2": 3.19, "r²SCAN": {"nearest_site_of_the_clean_cell_A": 1.84, "guest_to_neighbours_A": {"Ir": [1.96, 1.99, 1.99, 2.05, 2.2]}, "guest_Voronoi_volume_A3": 10.5, "largest_move_of_the_host_A": 0.19, "guest_Bader_charge_e": -0.59, "segregation_energy_eV": -1.83}}, {"form": "interstitial, 0.5 Å from the plane", "such_places_per_nm2": 3.19, "r²SCAN": {"nearest_site_of_the_clean_cell_A": 1.82, "guest_to_neighbours_A": {"Ir": [2.0, 2.01, 2.04, 2.04, 2.08]}, "guest_Voronoi_volume_A3": 10.7, "largest_move_of_the_host_A": 0.2, "guest_Bader_charge_e": -0.59, "segregation_energy_eV": -1.8}}, {"form": "interstitial, 0.3 Å from the plane", "such_places_per_nm2": 3.19, "r²SCAN": {"nearest_site_of_the_clean_cell_A": 1.89, "guest_to_neighbours_A": {"Ir": [1.98, 2.05, 2.05, 2.07, 2.07]}, "guest_Voronoi_volume_A3": 9.9, "largest_move_of_the_host_A": 0.17, "guest_Bader_charge_e": -0.61, "segregation_energy_eV": -1.67}}, {"form": "interstitial, 0.6 Å from the plane", "such_places_per_nm2": 3.19, "r²SCAN": {"nearest_site_of_the_clean_cell_A": 2.01, "guest_to_neighbours_A": {"Ir": [2.02, 2.06, 2.06, 2.08, 2.08]}, "guest_Voronoi_volume_A3": 9.9, "largest_move_of_the_host_A": 0.45, "guest_Bader_charge_e": -0.58, "segregation_energy_eV": -1.59}}, {"form": "interstitial, 0.8 Å from the plane", "such_places_per_nm2": 3.19, "r²SCAN": {"nearest_site_of_the_clean_cell_A": 1.86, "guest_to_neighbours_A": {"Ir": [1.96, 2.05, 2.05, 2.09, 2.09]}, "guest_Voronoi_volume_A3": 9.8, "largest_move_of_the_host_A": 0.1, "guest_Bader_charge_e": -0.58, "segregation_energy_eV": -1.42}}, {"form": "interstitial, 1.2 Å from the plane", "such_places_per_nm2": 3.19, "r²SCAN": {"nearest_site_of_the_clean_cell_A": 1.95, "guest_to_neighbours_A": {"Ir": [1.98, 2.02, 2.02, 2.12, 2.12]}, "guest_Voronoi_volume_A3": 9.9, "largest_move_of_the_host_A": 0.18, "guest_Bader_charge_e": -0.56, "segregation_energy_eV": -1.4}}], "lowest_form": {"segregation_energy_eV": {"r²SCAN": -1.83, "RPBE": -1.55}, "agreement": "The methods agree on the sign. In r²SCAN and RPBE the boundary binds the guest. They span 0.28 eV, or 15% of the largest."}, "cohesion": {"method": "The cell is parted at the weakest cut that was found for the clean boundary (others may be as weak) by 13 Å of vacuum, with a dipole correction, and relaxed. The change in the work of separation is the guest's energy on the faces less that in its lowest form at the boundary (Rice and Wang's measure), so a positive one strengthens it and a negative one embrittles it. This is ideal brittle parting, with no plasticity, and it matters only as far as the guest gathers there. r²SCAN relaxed 3 of the potential's forms on the faces.", "lab_check": "This sort passed its lab check, of the sign of a guest's effect on cohesion in metals. Most of those measurements are loose, and the size of the change is unchecked.", "doubts": ["Some of these results are doubtful; see the notes after them."], "with_the_guest_in_its_lowest_form_on_or_just_under_either_face": {"form": "added, 1.6 Å beneath the outermost plane of a face, though open to the vacuum", "r²SCAN": {"guest_to_neighbours_A": {"Ir": [2.02, 2.02, 2.05, 2.05, 2.25]}, "largest_move_of_the_host_A": 0.09, "guest_Bader_charge_e": -0.65, "change_in_work_function_eV": 0.01, "segregation_energy_eV": -2.62}, "change_in_work_of_separation_eV_per_guest": {"r²SCAN": -0.79, "RPBE": -0.79}, "at_this_coverage": {"r²SCAN": {"J_m2": -0.1, "percent_of_the_clean_work": -2.1}}, "agreement": "The methods agree on the sign. In r²SCAN and RPBE it lowers the work of separation of the boundary. They span 0.00 eV, or 0% of the largest."}, "with_the_guest_left_where_that_cut_finds_it": {"form": "added, 0.5 Å beyond the outermost plane of a face", "r²SCAN": {"guest_to_neighbours_A": {"Ir": [1.93, 1.93, 1.93]}, "largest_move_of_the_host_A": 0.12, "guest_Bader_charge_e": -0.52, "change_in_work_function_eV": 0.09, "segregation_energy_eV": -2.6}, "change_in_work_of_separation_eV_per_guest": {"r²SCAN": -0.77, "RPBE": -0.8}, "at_this_coverage": {"r²SCAN": {"J_m2": -0.1, "percent_of_the_clean_work": -2.1}}, "agreement": "The methods agree on the sign. In r²SCAN and RPBE it lowers the work of this parting, which isn't the easiest. They span 0.03 eV, or 4% of the largest."}, "notes_on_the_results": {"doubts": ["The parted cell's thin grains or its second boundary changed as it relaxed. "]}}, "structure": {"about": "The lowest form at the boundary, relaxed in r²SCAN, in Å, from the guest outwards. The boundary is normal to z.", "cell": [[10.875, 0.0, 0.0], [5.438, 11.535, 0.0], [0.0, 0.0, 23.283]], "atoms": "C 0.00 0.00 0.00; Ir 0.00 1.66 -1.04; Ir 1.43 -1.27 0.54; Ir -1.43 -1.27 0.54; Ir 0.00 0.83 1.88; Ir 0.00 -1.07 -1.93; Ir 2.72 1.63 -0.99; Ir -2.72 1.63 -0.99; Ir 2.74 0.94 1.66; Ir -2.74 0.94 1.66; Ir 0.00 -1.86 2.87; Ir 0.00 -3.38 -0.53; Ir 2.73 -0.99 -1.88; Ir -2.74 -0.98 -1.88; Ir -1.37 3.21 0.69; Ir 1.37 3.21 0.68; Ir -1.38 0.93 -3.24; Ir 1.37 0.93 -3.24; Ir 4.09 -1.20 0.50; Ir -4.09 -1.20 0.50; Ir 2.72 -1.81 2.83; Ir -2.73 -1.81 2.83; Ir 2.72 -3.32 -0.54; Ir -2.73 -3.32 -0.54; Ir 1.36 0.10 4.13; Ir -1.37 0.10 4.13; Ir 1.36 -3.87 1.64; Ir -1.37 -3.87 1.64; Ir 1.36 2.66 3.29; Ir -1.36 2.66 3.29; Ir 1.37 3.55 -2.34; Ir -1.37 3.55 -2.34; Ir 0.00 -3.53 -3.09; Ir 1.36 -1.60 -4.24; Ir -1.36 -1.60 -4.24; Ir 4.08 3.19 0.70; Ir 4.08 0.92 -3.22; Ir -4.08 0.92 -3.22; Ir 0.00 2.85 -4.60; Ir 2.72 -3.54 -3.10; Ir -2.72 -3.54 -3.10; Ir 0.00 5.50 0.42; Ir 0.00 0.32 -5.52; Ir 5.44 1.61 -0.98; Ir 5.44 0.89 1.69; Ir 4.08 0.11 4.11; Ir -4.08 0.11 4.11; Ir -5.44 -0.98 -1.87; Ir 1.36 -5.41 -1.72; Ir -1.36 -5.40 -1.72; Ir -4.08 -3.85 1.63; Ir 4.08 3.52 -2.31; Ir 1.36 -2.47 5.14; Ir -1.37 -2.47 5.14; Ir 0.00 -4.40 3.89; Ir 4.08 2.66 3.30; Ir -4.08 2.66 3.30; Ir 0.00 2.02 5.55; Ir 1.35 5.21 2.64; Ir -1.36 5.21 2.64; Ir 2.72 2.85 -4.60; Ir -2.72 2.85 -4.60; Ir 4.08 -1.61 -4.24; Ir -4.08 -1.61 -4.24; Ir 2.72 0.31 -5.53; Ir -2.72 0.31 -5.52; Ir -2.72 5.52 0.43; Ir 2.72 5.52 0.43; Ir -5.44 -1.80 2.82; Ir -5.44 -3.31 -0.54; Ir 0.00 -0.52 6.38; Ir 2.72 -4.40 3.89; Ir -2.73 -4.40 3.89; Ir 2.72 2.02 5.54; Ir -2.72 2.02 5.54; Ir 0.00 5.37 -3.85; Ir 0.00 4.54 4.81; Ir 1.36 -4.23 -5.28; Ir -1.36 -4.23 -5.28; Ir 0.00 -2.29 -6.53; Ir 2.72 -0.52 6.38; Ir -2.72 -0.51 6.38; Ir -4.08 -5.40 -1.72; Ir 4.08 -2.47 5.13; Ir -4.08 -2.47 5.13; Ir 4.08 5.20 2.64; Ir 2.72 4.54 4.81; Ir -2.72 4.54 4.81; Ir 2.73 5.38 -3.86; Ir -2.73 5.38 -3.86; Ir -5.44 -3.55 -3.10; Ir 1.36 2.25 -6.85; Ir -1.36 2.25 -6.85; Ir 2.72 -2.29 -6.52; Ir -2.72 -2.29 -6.52; Ir 6.80 3.19 0.70; Ir 5.44 2.84 -4.60; Ir 5.44 5.51 0.43; Ir 5.44 0.31 -5.52; Ir 1.36 4.78 -6.12; Ir -1.36 4.78 -6.12; Ir 1.36 -0.36 -7.77; Ir -1.36 -0.36 -7.77; Ir -4.08 -4.23 -5.28; Ir -6.79 -3.85 1.63; Ir 6.80 3.52 -2.31; Ir -5.44 -4.39 3.88; Ir 5.44 2.01 5.54; Ir 0.00 -3.14 7.42; Ir 1.36 1.43 7.82; Ir -1.36 1.43 7.82; Ir 1.36 -5.06 6.13; Ir -1.36 -5.06 6.13; Ir 1.36 3.95 7.06; Ir -1.36 3.95 7.06; Ir 4.08 2.25 -6.85; Ir -4.08 2.25 -6.85; Ir -5.44 -0.52 6.38; Ir 2.72 -3.14 7.41; Ir -2.72 -3.14 7.41; Ir 5.44 5.37 -3.84; Ir 5.44 4.53 4.81; Ir 1.36 -1.19 8.56; Ir -1.36 -1.19 8.56; Ir 4.08 4.77 -6.12; Ir 4.08 -0.36 -7.77; Ir -4.08 -0.36 -7.77; Ir -5.44 -2.28 -6.52; Ir -6.80 -5.40 -1.72; Ir 4.08 1.43 7.82; Ir -4.08 1.43 7.82; Ir -4.08 -5.06 6.13; Ir 6.80 5.20 2.64; Ir 0.00 -4.86 -7.56; Ir 4.08 3.95 7.06; Ir 0.00 1.56 -9.01; Ir 0.00 4.12 -8.35; Ir 2.72 -4.86 -7.55; Ir -2.72 -4.86 -7.55; Ir 1.36 -2.94 -8.84; Ir -1.36 -2.94 -8.84; Ir 2.72 1.56 -9.01; Ir -2.72 1.56 -9.01; Ir 4.08 -1.20 8.56; Ir -4.08 -1.20 8.56; Ir -6.80 -4.23 -5.28; Ir 2.72 4.12 -8.35; Ir -2.72 4.12 -8.35; Ir -5.44 -3.14 7.42; Ir 0.00 3.29 9.36; Ir 0.00 0.66 9.94; Ir 0.00 -0.91 -10.02; Ir 0.00 -5.66 8.44; Ir -4.08 -2.95 -8.85; Ir 2.72 3.29 9.36; Ir -2.72 3.29 9.36; Ir 6.80 4.77 -6.12; Ir 2.72 0.66 9.94; Ir -2.72 0.66 9.94; Ir 2.72 -0.91 -10.02; Ir -2.72 -0.91 -10.02; Ir -6.80 -5.06 6.13; Ir -5.44 -4.86 -7.55; Ir 2.72 -5.66 8.44; Ir -2.72 -5.66 8.44; Ir 1.36 -3.74 9.75; Ir -1.36 -3.74 9.75; Ir 6.80 3.95 7.06; Ir 5.44 1.56 -9.01; Ir 5.43 4.12 -8.34; Ir -4.08 -3.74 9.75; Ir 1.36 -1.45 11.10; Ir -1.36 -1.45 11.10; Ir 5.44 3.29 9.36; Ir 5.44 0.66 9.94; Ir 1.36 1.31 -11.22; Ir -1.36 1.31 -11.22; Ir -5.44 -0.91 -10.02; Ir 1.36 -5.65 -9.94; Ir -1.36 -5.65 -9.94; Ir -5.44 -5.66 8.44; Ir 0.00 3.62 -10.95; Ir -6.80 -2.95 -8.85; Ir 0.00 -3.57 -11.16; Ir 2.72 3.62 -10.95; Ir -2.72 3.62 -10.95; Ir 4.08 -1.45 11.10; Ir -4.08 -1.45 11.10; Ir 1.36 5.22 10.68; Ir -1.36 5.22 10.68; Ir 4.08 1.31 -11.22; Ir -4.08 1.31 -11.22; Ir 2.72 -3.57 -11.16; Ir -2.72 -3.57 -11.16; Ir -4.08 -5.65 -9.94; Ir -6.80 -3.74 9.75; Ir 4.08 5.22 10.68; Ir 5.44 3.62 -10.95; Ir -5.44 -3.57 -11.16; Ir -6.80 -5.65 -9.94; Ir 6.79 5.22 10.68"}, "notes_on_the_results": {"doubts": ["In PBEsol, at the boundary, there's no value. Another form or spin state lies over 0.05 eV below r²SCAN's lowest there, in that method."]}, "run_times": ["relaxations with the learned potential PET-MAD, which propose the guest's sites, 3 runs (108 to 200 atoms): 80 to 360 s each on 16 vCPUs (AMD EPYC, Intel Xeon).", "r²SCAN relaxation, 4 runs (108 to 109 atoms): 135 to 255 s each on 8 vCPUs (AMD EPYC).", "r²SCAN single point, with a search for lower electronic states, in the DFT code (108 atoms): 302 s on 16 vCPUs (AMD EPYC).", "r²SCAN single point, with a search for lower electronic states, in the DFT code, 12 runs (108 to 201 atoms): 42 to 153 s each on one H200.", "PBEsol stresses of the perfect crystal, for its lattice, in the DFT code (1 atoms): 5 s on 16 vCPUs (AMD EPYC).", "PBEsol single point, with a search for lower electronic states, in the DFT code (109 atoms): 22 s on one H100.", "PBEsol single point, with a search for lower electronic states, in the DFT code, 6 runs (108 to 201 atoms): 19 to 55 s each on one H200.", "RPBE stresses of the perfect crystal, for its lattice, in the DFT code (1 atoms): 5 s on 16 vCPUs (AMD EPYC).", "RPBE single point, with a search for lower electronic states, in the DFT code, 7 runs (108 to 201 atoms): 21 to 56 s each on one H200.", "r²SCAN relaxation, 6 runs (200 to 201 atoms): 14 to 36 s each on one H200.", "r²SCAN relaxation, 8 runs (200 to 201 atoms): 570 to 763 s each on 16 vCPUs (AMD EPYC)."]}